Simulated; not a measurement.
{"film": "amorphous Ga–Zn oxide (Ga:Zn = 1:5)", "defect": "one added F", "series": "Added F atoms in amorphous Ga–Zn oxide (Ga:Zn = 1:5), from site to site", "method": "Plane-wave PAW DFT in our DFT code, at the one k-point (¼, ¼, ¼) and at the film's own fixed lattice. r²SCAN found the structures, with the middle of a smooth cutoff at 330 eV in the searches and then at 540 eV. HSE06, DD-PBE0 and HISS are single points at those structures, at 510 eV. DD-PBE0 has 1/ε∞ = 0.288 of exact exchange, by the film's calculated ε∞, and HISS is a double range-separated hybrid. An even number of electrons was relaxed without spin, and then tested for a lower magnetic state in r²SCAN, but not in the hybrids. \"HSE06, relaxed\" is no single point, but has each structure converged again in HSE06. At each charge DFT relaxed starting structures about the site. Where a first round of those gave a form of the wanted sort, with an even number of electrons, a learned potential proposed more. The lowest form of that sort was taken, which needn't be the lowest in the cell. Where hops were searched, it then settled, step by step, into any lower minimum that it reaches with its charge kept, either over less than 0.2 eV or, if that minimum is no hop away, by a way no higher than its lowest hop. The film wasn't annealed about it. Only the ion F⁻ was searched, between the film's atoms or in the place of an O that it pushes out. The first starts lay within about 3.5 Å of the chosen O, and were followed wherever they relaxed to. A hop moves the defect by over 1.5 Å, or changes which anions are bonded to each other. It keeps its charge all the way, and in r²SCAN has a barrier back of at least 0.15 eV. Ways on which the charge leaves for a band weren't aimed at, and don't count. A move of under 2.5 Å counts only if the ion both loses a metal and gains one. Changing places with an O was hardly searched. A hop may only cross the void that it's in, and leaving that can take several times as much, so the lowest doesn't show how mobile it is. A hop's barrier is r²SCAN's highest saddle over the start, with no zero-point energy or correction for images. Where it has several, those within 0.1 eV of that one were tested too, and some lower ones, as where its prefactor is large. Its rate adds the waiting time over any of them that lengthens the wait by a quarter or more in some method. An untested one may still be the slowest. A rate is along that one way, and counts no time in any minimum but the start. A hop's end may fall further. A single hop may be undone, so these aren't the activation energies of diffusion. Climbing-image nudged elastic bands (NEBs) ran towards the likeliest neighbouring minima. A saddle was sought at each hump, and any that converged was relaxed down both sides, until saddles, or NEBs with no hump, joined the two ends, or a few rounds had run. The lowest hops found are given, with each sort of end in turn. Rates are from harmonic transition-state theory with quantum modes and no thermal expansion, times Skodje and Truhlar's tunnelling factor for a parabolic barrier. A prefactor is one saddle's rate divided by exp(−barrier/kT), so it includes the zero-point energy, which the barrier leaves out. Every method's rate has r²SCAN's prefactor, in which any other mode within 15 cm⁻¹ of zero counts as 15. The modes are the whole cell's, at the lower cutoff. Structures and charges are r²SCAN's. A way that was still unjoined after a few rounds of NEBs was dropped, unless those put it under every joined hop, in which case more were run. In, Ga and Zn count as bonded to O, F or N within 2.65, 2.35 and 2.5 Å, and to Cl within 0.35 more. Two anions are bonded within 2.1 Å, or 2.3 with Cl. A metal's count of O leaves out an added O₂. Its bond to O is broken or made if it passes that length by 0.15 Å on both sides.", "film's_making": "The film is modelled by 7 cubic, periodic and stoichiometric cells of 150 atoms, with no surface and no hydrogen of their own. A learned potential cooled each from a melt, at 30 K/ps from 1,900 to 700 K, at no pressure. Most compositions were cooled more slowly, but those like this one then tend to crystallise. 1 more of this film's cells was dropped for beginning to crystallise. r²SCAN relaxed the cells to zero pressure, though a cube keeps a shear stress of about 1 GPa, and aged them: it put a vacancy (neutral, and +2) or a proton at each O, or a hydride beside each metal atom, relaxed, undid that and relaxed again, and kept any form that was over 0.04 eV lower with no O–O or metal–metal bond. A wider search can still find lower ones. A sputtered or ALD film isn't made so, and its structure may differ.", "known_errors": "At 14 sites of seven such defects in two compositions, r²SCAN's search was repeated with about twice the starts and paths. Two, of F and Cl in an O's place, found lower starts and hadn't ended. Of the others' 14 lowest barriers, eight stayed within 0.05 eV, and six fell, by 3 to 23%, so a lower hop is often missed. Converged again in cells four times as large, in r²SCAN at the lower cutoff, 13 barriers moved by 0.06 eV (root mean square; 4% of their mean), and one of them by about 20%. Another, which moves 26 atoms, didn't converge there. At the same structures, 94 r²SCAN barriers, none of them O₂'s, differed in VASP by 0.05 eV (root mean square; 4% of their mean), and the oxide ion's by 9%. Against the RPA at the same structures, 131 barriers of F, Cl, N₂ and the oxide ion differed by 8% in r²SCAN, 4% in HSE06, 5% in DD-PBE0 and 14% in HISS (root mean squares, over their mean of 1.3 eV). These defects' prefactors weren't tested, and nor was the harmonic approximation.", "lab_check": "We know of no measured barrier or rate that is surely this defect's, so these values are unchecked.", "cell": {"atoms": "Ga12 Zn60 O78", "side_Å": 12.29, "film's_density_g/cm³": 5.27}, "site": "cell 7, site 147, an O that was chosen at random, apart from its cell's others", "charges": [{"charge": "−1", "start": {"it_is": "a fluoride ion", "its_anions": [{"atom": "F", "its_metals_(and_how_many_O_each_has)": "Zn at 1.98 Å (3 O), Zn at 2.08 Å (3 O)", "Bader_charge_e": -0.8}]}, "search": "21 relaxations at neighbouring places, 28 NEBs and 28 saddles, some of which may be the same", "hops": [{"hop": "F moves to another place", "its_move_Å": 3.21, "its_metals": {"kept": "Zn", "lost": "Zn", "gained": "GaZn"}, "saddles_on_the_way": 1, "film's_change": {"furthest_move": "F by 3.21 Å", "move_over_0.5_Å": "1 F and 3 O", "bonds_broken": "3 Zn–O", "bonds_made": "1 Ga–O and 1 Zn–O"}, "saddle": {"its_unstable_mode_moves_most": "O", "its_anions": [{"atom": "F", "its_metals_(and_how_many_O_each_has)": "Zn at 2.02 Å (3 O), Zn at 2.03 Å (3 O), Zn at 2.44 Å (4 O)", "Bader_charge_e": -0.8}], "moving_O's_metals": "Zn at 1.90 Å (4 O), Zn at 1.91 Å (4 O), Zn at 1.92 Å (4 O)", "atoms_within_3.5_Å_of_the_moving_O_xyz": "O 0.00 0.00 0.00; Zn -1.70 0.23 0.83; Zn -0.48 -1.37 -1.24; Zn 1.85 0.19 0.46; F -1.31 0.75 -2.11; Zn 0.55 1.56 -2.29; O 1.96 -1.42 1.60; Zn 0.19 -1.37 2.55; O 1.37 -2.12 -1.57; O 1.85 1.98 1.24; Zn 0.03 2.55 1.66; O -3.08 -0.58 -0.17; O -1.92 2.11 1.33; O -1.85 -1.02 2.41; O 3.08 0.16 -1.05; O -1.53 -3.04 -0.58", "imaginary_wavenumber_cm⁻¹": 117}, "end": {"it_is": "a fluoride ion", "its_anions": [{"atom": "F", "its_metals_(and_how_many_O_each_has)": "Ga at 2.00 Å (4 O), Zn at 2.06 Å (3 O), Zn at 2.25 Å (4 O)", "Bader_charge_e": -0.81}]}, "end_over_the_start_eV": {"r²SCAN": -0.4, "HSE06": -0.36, "DD-PBE0": -0.34, "HISS": -0.24, "HSE06, relaxed": -0.36}, "barrier_eV": {"r²SCAN": 0.64, "HSE06": 0.7, "DD-PBE0": 0.72, "HISS": 0.83, "HSE06, relaxed": 0.7}, "barrier's_range_across_methods": {"eV": 0.19, "percent_of_their_mean": 26}, "zero-point_change_eV": -0.05, "rates": {"100 °C": {"prefactor_THz": 11.0, "log10_of_the_rate_per_second": {"r²SCAN": 4.3, "HSE06": 3.6, "DD-PBE0": 3.2, "HISS": 1.8, "HSE06, relaxed": 3.6}, "range_in_decades": 2.5}, "250 °C": {"prefactor_THz": 8.7, "log10_of_the_rate_per_second": {"r²SCAN": 6.7, "HSE06": 6.2, "DD-PBE0": 6.0, "HISS": 4.9, "HSE06, relaxed": 6.2}, "range_in_decades": 1.8}, "400 °C": {"prefactor_THz": 7.9, "log10_of_the_rate_per_second": {"r²SCAN": 8.1, "HSE06": 7.7, "DD-PBE0": 7.5, "HISS": 6.7, "HSE06, relaxed": 7.6}, "range_in_decades": 1.4}}}, {"hop": "F moves to another place", "its_move_Å": 2.62, "its_metals": {"kept": "Zn", "lost": "Zn", "gained": "GaZn2"}, "saddles_on_the_way": 2, "film's_change": {"furthest_move": "F by 2.62 Å", "move_over_0.5_Å": "1 F, 5 O, 5 Zn and 1 Ga", "bonds_broken": "6 Zn–O", "bonds_made": "1 Ga–O and 4 Zn–O"}, "saddle": {"its_unstable_mode_moves_most": "F", "its_anions": [{"atom": "F", "its_metals_(and_how_many_O_each_has)": "Zn at 1.94 Å (3 O), Zn at 2.09 Å (4 O), Zn at 2.10 Å (3 O), Zn at 2.46 Å (4 O)", "Bader_charge_e": -0.81}], "atoms_within_3.5_Å_of_the_moving_F_xyz": "F 0.00 0.00 0.00; Zn -0.67 0.89 -1.59; Zn 0.05 -1.52 1.43; Zn -1.20 1.20 1.24; O -0.15 0.16 2.44; Zn 2.11 -0.45 -1.17; O 1.75 -1.72 0.33; O -0.80 2.41 -0.24; O 1.07 0.81 -2.30; O -2.26 -0.18 -1.47; O -1.33 -2.45 0.44; Ga -2.71 -1.72 -0.46; Zn 1.74 0.73 2.67", "imaginary_wavenumber_cm⁻¹": 69}, "end": {"it_is": "a fluoride ion", "its_anions": [{"atom": "F", "its_metals_(and_how_many_O_each_has)": "Zn at 1.98 Å (3 O), Ga at 2.13 Å (4 O), Zn at 2.15 Å (3 O), Zn at 2.16 Å (4 O)", "Bader_charge_e": -0.82}]}, "end_over_the_start_eV": {"r²SCAN": 0.55, "HSE06": 0.61, "DD-PBE0": 0.64, "HISS": 0.81, "HSE06, relaxed": 0.61}, "barrier_eV": {"r²SCAN": 0.9, "HSE06": 0.99, "DD-PBE0": 1.01, "HISS": 1.11, "HSE06, relaxed": 0.99}, "barrier's_range_across_methods": {"eV": 0.2, "percent_of_their_mean": 20}, "zero-point_change_eV": -0.03, "rates": {"100 °C": {"prefactor_THz": 2.7, "log10_of_the_rate_per_second": {"r²SCAN": 0.2, "HSE06": -0.9, "DD-PBE0": -1.2, "HISS": -2.5, "HSE06, relaxed": -1.0}, "range_in_decades": 2.7}, "250 °C": {"prefactor_THz": 2.4, "log10_of_the_rate_per_second": {"r²SCAN": 3.7, "HSE06": 2.9, "DD-PBE0": 2.6, "HISS": 1.7, "HSE06, relaxed": 2.8}, "range_in_decades": 1.9}, "400 °C": {"prefactor_THz": 2.2, "log10_of_the_rate_per_second": {"r²SCAN": 5.6, "HSE06": 5.0, "DD-PBE0": 4.8, "HISS": 4.1, "HSE06, relaxed": 4.9}, "range_in_decades": 1.5}}}], "barriers_of_the_other_hops_that_were_found,_in_r²SCAN_at_the_lower_cutoff_eV": [0.94, 0.95, 1.5, 1.61, 1.71, 2.21, 2.24], "notes": ["r²SCAN's search also met a minimum 0.39 eV under the start, with the defect 3.2 Å away and 4 of the atoms moved by over 0.5 Å."]}], "note_on_the_runs": "A run of rough relaxations has up to four, with the time of all and the steps of the longest.", "run_times": ["rough r²SCAN relaxations of a search, in our DFT code, 6 runs (151 atoms): 121 to 723 s each on 4 vCPUs (AMD EPYC, AMD EPYC 9755, Intel Xeon).", "rough r²SCAN bands, with their saddles and descents, in our DFT code, 28 runs (151 atoms): 150 to 4,688 s each on 4 vCPUs (AMD EPYC, AMD EPYC 9755, Intel Xeon).", "r²SCAN saddle search and single point, in our DFT code, 2 runs (151 atoms): 280 to 310 s each on 8 vCPUs (AMD EPYC 9755).", "single points in HSE06, DD-PBE0, HISS, with the search for lower states, in our DFT code, 4 runs (151 atoms): 35 to 44 s each on one H100.", "HSE06 saddle search and single point, in our DFT code, 2 runs (151 atoms): 25 s each on one H100.", "r²SCAN relaxation and single point, in our DFT code, 2 runs (151 atoms): 213 to 247 s each on 8 vCPUs (AMD EPYC 9755).", "HSE06 relaxation and single point, in our DFT code, 2 runs (151 atoms): 20 to 21 s each on one H100.", "the whole cell's rough r²SCAN force constants, by finite differences, in our DFT code, 3 runs (151 atoms): 151 to 169 s each on one H100."]}